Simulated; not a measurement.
{"series": "Adsorption of TiF4 on monoclinic HfO₂(-111)", "what_changes": "how the surface is ended", "about": "These values are gathered from the members' own records, and the series may have further members that aren't given here. A pair of members is compared in the methods that have both. The methods disagree on it if two put it in opposite orders, each by more than any stated margin, and it's otherwise too close to tell if one is within that margin. Signs are counted likewise. A percentage is null where the mean size is within the margin. Agreement between methods doesn't show that they're right.", "quantities": [{"quantity": "adsorption energy, in eV", "methods_and_checks": ["Plane-wave PAW DFT, with one adsorbate in a periodic slab's cell. A learned potential proposed the poses, r²SCAN+rVV10 relaxed the best, and the other functionals took its lowest structure, which they relaxed again on metals and left as it was elsewhere, so another form may be lower in them. Each value is for the lowest structure found in which the adsorbate stays whole, counted from the clean slab and the free adsorbate, and is negative for binding. A member that reacted in every start, or in effect in its lowest structure, is missing. Reactions weren't searched for and no barrier was calculated, so a member with no remark on a lower product may be only metastable too. Members can also differ in their cell, as each one's coverage shows, and unlike surfaces in their slab's thickness and in how fully they're ended."], "members": [{"member": "bare monoclinic HfO₂(-111)", "note": "0.8 per nm²; Ti bonded to the surface's O at 1.82 Å; its class is unchecked against measurements", "r²SCAN+rVV10": -3.11, "rev-vdW-DF2": -2.4, "RPBE-D3": -1.74, "HSE06-D3": -2.98, "ωB97M-V": -3.08}, {"member": "fluorinated monoclinic HfO₂(-111), with 18.3 F per nm²", "note": "0.8 per nm²; F bonded to the surface's Hf at 2.17 Å, with 1 Hf–F bond of the slab opened; counted from a metastable form of the clean slab; its class is unchecked against measurements", "r²SCAN+rVV10": -1.03, "rev-vdW-DF2": -0.64, "RPBE-D3": -0.39, "HSE06-D3": -1.01, "ωB97M-V": -0.99}, {"member": "hydroxylated monoclinic HfO₂(-111), with 2.3 terminal OH and 2.3 bridging OH per nm²", "note": "0.8 per nm²; Ti bonded to the surface's O at 2.00 Å, hydrogen-bonded; its class is unchecked against measurements; its own record has a doubt", "r²SCAN+rVV10": -3.02, "rev-vdW-DF2": -2.35, "RPBE-D3": -1.84, "HSE06-D3": -2.92, "ωB97M-V": -2.96}], "agreement": {"margin": 0.05, "all methods": {"on_each_member's_sign": {"agree": 3, "disagree": 0}, "on_each_pair's_order": {"agree": 2, "disagree": 1}}, "rev-vdW-DF2 against r²SCAN+rVV10": {"on_each_member's_sign": {"agree": 3, "disagree": 0}, "on_each_pair's_order": {"agree": 2, "disagree": 0, "too_close_to_tell": 1}, "mean_difference": 0.59, "mean_absolute_difference_as_percent_of_the_mean_size": 24.7, "mean_absolute_difference_in_changes_between_members_as_percent_of_their_mean_size": 15.4}, "RPBE-D3 against r²SCAN+rVV10": {"on_each_member's_sign": {"agree": 3, "disagree": 0}, "on_each_pair's_order": {"agree": 2, "disagree": 1}, "mean_difference": 1.06, "mean_absolute_difference_as_percent_of_the_mean_size": 44.6, "mean_absolute_difference_in_changes_between_members_as_percent_of_their_mean_size": 35.1}, "HSE06-D3 against r²SCAN+rVV10": {"on_each_member's_sign": {"agree": 3, "disagree": 0}, "on_each_pair's_order": {"agree": 3, "disagree": 0}, "mean_difference": 0.0833, "mean_absolute_difference_as_percent_of_the_mean_size": 3.5, "mean_absolute_difference_in_changes_between_members_as_percent_of_their_mean_size": 5.3}, "ωB97M-V against r²SCAN+rVV10": {"on_each_member's_sign": {"agree": 3, "disagree": 0}, "on_each_pair's_order": {"agree": 3, "disagree": 0}, "mean_difference": 0.0433, "mean_absolute_difference_as_percent_of_the_mean_size": 1.8, "mean_absolute_difference_in_changes_between_members_as_percent_of_their_mean_size": 1.4}}}]}